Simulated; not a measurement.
{"material": "I4/mcm W₅Si₃(110) on Pm-3m CsAu(110)", "family": "metals on semiconductors and insulators", "design": {"substrate": "CsAu", "film": "W5Si3", "fit": 1}, "method": "One abrupt interface between two stoichiometric slabs in vacuum, at 0 K, with the film strained to the substrate. Indices are on the axes of each space group's standard setting. Each crystal was relaxed beforehand in r²SCAN+rVV10 in VASP. The learned potential PET-MAD ranked its faces and endings, and with D3 chose the arrangement, and but for magnetic metals and some other magnets set the film's thinning and inner displacements and each slab's far face, which DFT holds as they are. r²SCAN+rVV10 in our DFT code (PAW, 480 eV, dipole correction) relaxed up to 6 Å on each side of the interface, and the same atoms of each slab alone, for up to three pairs of endings. The values are those of the pair with the highest work of separation less the cost of its two cuts, which is the potential's less what the bare slabs gain in DFT. Band edges are those of the unstrained bulk crystals in HSE06, plus any spin–orbit shift from r²SCAN in VASP, lined up by the atoms' potentials in each slab's middle, and followed to the interface along any field there.", "check_against_measurements": {"summary": "The barriers were compared with published measurements on 249 pairs, whatever face was measured and with a pair's two barriers related by its measured gap, and were 0.45 eV off for electrons and 0.53 for holes (root mean square), with the largest misses on wide gaps. Their differences between two substrates under one metal beat predicting none, though for electrons only narrowly without the gaps of over 5 eV, but those between two metals on one substrate didn't: they were 0.44 eV off against 0.38, though 70% of those measured at 0.2 eV or more had the right sign. The works were compared with those of 62 pairs, mostly from liquid drops on ceramics or glass and then raised by 28% (the median by which the solid metals' calculated surface energies exceed their liquids' measured surface tensions), and were 0.76 J/m² too high on average, most of all on nitrides, SiC and diamond, and their differences were worse than predicting none (1.04 against 0.54 J/m²). The dipole is unchecked. Where two metals' barriers were calculated to differ by 0.65 eV or more, the measured difference was typically a third of that, so a ranking of metals is the calculation's, and may not hold in real contacts. The 25 electron barriers that were calculated at 0.6 eV or less, with 1.5 eV or more for holes, were 0.5 eV too low on average. About a fifth of the library was added after this comparison: most of its magnets, ordered alloys and semimetals, every crystal of over 24 atoms, and those with Pr, Nd or a noble gas. Eleven electron barriers with those metals, seven of them Cr's, were then 0.77 eV off, or 0.43 without Cr on BN, which was 2.2 eV too low. Three more were stopped unfinished.", "properties": {"electron barrier": {"bar": "missed, with an error in a change of substrate of 0.63 eV, against a bar of 0.40 and 1.31 for predicting no change", "least_change_taken_as_resolved": "0.65 eV"}, "hole barrier": {"bar": "missed, with an error in a change of substrate of 0.80 eV, against a bar of 0.40 and 1.71 for predicting no change", "least_change_taken_as_resolved": "0.8 eV"}}, "failed": {"a barrier's change between two metals on one substrate": "an error of 0.44 eV, against a bar of 0.40 and 0.38 for predicting no change", "work of separation": "an error in a change of 1.04 J/m², against a bar of 0.45 and 0.54 for predicting no change"}}, "known_limit": "Against measurements of liquid metals on crystals with a gap, this method's works of separation did worse than predicting no change. They are those of ideal, clean faces, and can be many times the measured ones, above all on diamond, SiC and nitrides.", "warnings": ["Nothing tests how far the two crystals would react in time, or whether this interface could be grown. Other faces, endings or oxygen contents can give very different values."], "caution": "Some of these results are doubtful; see the notes after them.", "substrate": {"formula": "CsAu", "space_group": "Pm-3m", "lattice_lengths_A": [4.21, 4.21, 4.21], "face": "(110)", "cells_in_the_ending": 1, "outer_planes_before_relaxing": "CsAu, CsAu at 3.0 Å", "on_the_relaxed_bare_face": "each element's outermost atom lies at a depth of 0.0 Å for Cs and 0.2 Å for Au", "hse06_gap_eV": 1.07, "r2scan_rvv10_gap_without_spin_orbit_coupling_eV": 1.21, "spin_orbit_coupling_included": true, "bare_ionisation_energy_eV": 3.42, "bare_electron_affinity_eV": 2.35}, "film": {"formula": "W5Si3", "space_group": "I4/mcm", "lattice_lengths_A": [9.595, 9.595, 4.925], "face": "(110)", "cells_in_the_ending": 1, "outer_planes_before_relaxing": "W₂Si, W₂ at 1.0 Å, W₂Si₂ at 2.4 Å", "on_the_relaxed_bare_face": "each element's outermost atom lies at a depth of 0.0 Å for Si and 0.3 Å for W", "note": "The lattice lengths are the unstrained crystal's, and the bare levels the strained film's.", "bare_work_function_eV": 4.68}, "fit": "3 cells of W₅Si₃(110) on 4 of CsAu(110), with [1-11] along [1-11], in 100.3 Å² and 160 atoms; the film is strained by +1.3% and −1.3% in the plane and +0.1% along its normal", "values": {"electron_barrier_eV": -0.04, "hole_barrier_eV": 1.11, "work_of_separation_J_per_m2": 1.38, "shortest_distance_across_A": 2.59, "interface_dipole_eV": 2.36}, "standard_errors": {"work_of_separation_J_per_m2": 0.01, "electron_barrier_eV": 0.21, "hole_barrier_eV": 0.21, "interface_dipole_eV": 0.29, "shortest_distance_across_A": 0.09}, "definitions": {"electron_barrier_eV": "The substrate's conduction edge less the Fermi level.", "hole_barrier_eV": "The Fermi level less the substrate's valence edge.", "work_of_separation_J_per_m2": "The energy to part the interface into two relaxed slabs, with the film still strained.", "shortest_distance_across_A": "The shortest distance between an atom of the substrate and one of the film.", "interface_dipole_eV": "How far joining raises the film's levels against the substrate's, from where a common vacuum level puts them.", "standard_errors": "Rough allowances for tied endings, a field in a slab, charge in r²SCAN's bands or a semimetal's gap on the k-mesh. They aren't statistical, and leave out the method's own error."}, "search": ["the learned potential PET-MAD, with D3's dispersion, relaxed 30 placings of 3 pairs of endings, and has a work of separation of 1.43 J/m² for this one", "CsAu ends, before relaxing and in one cell of its face, in CsAu, CsAu at 3.0 Å", "W₅Si₃ ends, before relaxing and in one cell of its face, in W₂Si, W₂ at 1.0 Å, W₂Si₂ at 2.4 Å"], "other_endings": ["in the same DFT with W₅Si₃ ending in Si, W₂Si at 1.0 Å, W₂ at 2.0 Å (the cut goes through a plane of Si₂, and leaves it partly filled, with Si), which ranks 0.05 J/m² behind: electron barrier −0.17 eV, hole barrier 1.24 eV, dipole +2.77 eV and work of separation 1.40 J/m², with a bare work function of 4.96 eV for W₅Si₃ and Si–Au nearest across (its joined cell's furthest atom, of Au, moved 2.74 Å; less sure, for charge in r²SCAN's own bands, a negative barrier, a rearranged joined cell and the start of a reaction or of mixing)", "in the same DFT with W₅Si₃ ending in Si₂, W₂Si at 1.0 Å, W₂ at 2.0 Å, which ranks 0.47 J/m² behind: electron barrier 0.02 eV, hole barrier 1.05 eV, dipole +2.45 eV and work of separation 0.93 J/m², with a bare work function of 4.83 eV for W₅Si₃ and Si–Au nearest across (its joined cell's furthest atom, of Au, moved 1.49 Å; less sure, for charge in r²SCAN's own bands and a rearranged joined cell)", "another pair of endings ties with the first, in this ranking or in the potential's alone, so its values could have come first"], "bonding": "shortest distance across 2.59 Å (Si–Au, the film's atom first); contacts within 1.17 times their covalent radii and 0.7 Å of both atoms' shortest: Si–Au 2.0 per nm² at 2.59–2.60 Å, W–Au 12.0 per nm² at 2.76–2.85 Å, Si–Cs 1.0 per nm² at 3.27 Å, W–Cs 2.0 per nm² at 3.89 Å", "structure": {"cell_A": [[4.21, 5.953, 0.0], [-12.629, 5.953, 0.0], [0.0, 0.0, 50.4]], "symbols": "Cs Au Cs Au Cs Au Cs Au Cs Au Cs Au Cs Au Cs Au Cs Au Cs Au Cs Au Cs Au Cs Au Cs Au Cs Au Cs Au Cs Au Cs Au Cs Au Cs Au Cs Au Cs Au Cs Au Cs Au Cs Au Cs Au Cs Au Cs Au Cs Au Cs Au Cs Au Cs Au Si Si W W Si W W W W Si Si W W Si W W Si Si W W Si W W W W Si Si W W Si W W Si Si W W Si W W W W Si Si W W Si W W Si Si W W Si W W W W Si Si W W Si W W Si Si W W Si W W W W Si Si W W Si W W Si Si W W Si W W W W Si Si W W Si W W", "substrate_atoms": 64, "positions_from_the_learned_potential_A": [[-8.42, 8.93, 7.11], [-6.32, 5.95, 7.29], [-8.42, 5.95, 10.17], [-6.32, 8.93, 10.07], [-8.42, 8.93, 13.09], [-6.31, 5.95, 13.09], [-8.42, 5.95, 16.06], [-6.31, 8.93, 16.06], [-8.42, 8.93, 19.04], [-6.31, 5.95, 19.04], [-8.42, 5.95, 22.02], [-6.31, 8.93, 22.02], [-8.44, 9.02, 25.08], [-6.21, 5.99, 24.88], [-8.38, 5.98, 27.54], [-6.31, 9.01, 29.43], [-4.21, 8.93, 7.11], [-2.11, 5.95, 7.29], [-4.21, 5.95, 10.17], [-2.11, 8.93, 10.07], [-4.21, 8.93, 13.09], [-2.1, 5.95, 13.09], [-4.21, 5.95, 16.06], [-6.31, 2.98, 16.06], [-4.21, 8.93, 19.04], [-2.1, 5.95, 19.04], [-4.21, 5.95, 22.02], [-6.31, 2.98, 22.02], [-4.17, 8.94, 25.05], [-2.27, 5.92, 24.91], [-4.32, 5.93, 28.04], [-1.96, 8.79, 28.55], [0.0, 2.98, 7.11], [-10.53, 5.95, 7.29], [-0.0, 0.0, 10.17], [2.1, 2.98, 10.07], [0.0, 2.98, 13.09], [-10.52, 5.95, 13.09], [0.0, 0.0, 16.06], [2.1, 2.98, 16.06], [0.0, 2.98, 19.04], [-10.52, 5.95, 19.04], [0.0, 0.0, 22.02], [2.1, 2.98, 22.02], [0.04, 3.06, 25.02], [-10.61, 6.02, 24.91], [-12.46, 6.15, 28.02], [2.03, 3.27, 28.55], [-4.21, 2.98, 7.11], [2.1, 5.95, 7.29], [-0.0, 5.95, 10.17], [-2.11, 2.98, 10.07], [-4.21, 2.98, 13.09], [2.1, 5.95, 13.09], [0.0, 5.95, 16.06], [-2.1, 2.98, 16.06], [-4.21, 2.98, 19.04], [2.1, 5.95, 19.04], [0.0, 5.95, 22.02], [-2.1, 2.98, 22.02], [-4.24, 2.98, 25.04], [2.25, 6.08, 24.93], [-0.03, 5.99, 27.53], [-2.09, 3.05, 29.34], [-0.69, 1.07, 43.29], [-2.09, 3.05, 43.28], [1.14, 6.82, 42.18], [-1.1, 5.24, 42.18], [1.42, 4.05, 42.19], [-0.52, 2.68, 41.23], [3.35, 5.41, 41.23], [-0.69, 7.02, 39.81], [0.71, 5.04, 39.81], [-2.3, 1.42, 39.85], [-1.89, 4.68, 39.85], [3.39, 5.44, 38.49], [-0.56, 2.65, 38.49], [1.41, 4.04, 37.56], [-1.12, 5.23, 37.46], [1.14, 6.83, 37.46], [-2.09, 3.05, 36.45], [-0.69, 1.07, 36.45], [2.54, 4.84, 35.45], [0.28, 3.24, 35.45], [0.01, 6.03, 35.38], [-1.96, 4.64, 34.4], [-2.22, 1.47, 34.4], [0.7, 5.03, 33.13], [-0.68, 7.03, 33.13], [3.32, 5.4, 33.08], [-0.5, 2.71, 33.07], [-2.22, 1.4, 31.68], [-1.96, 4.71, 31.68], [0.01, 6.03, 30.74], [0.27, 3.27, 30.79], [2.44, 4.77, 30.85], [-3.49, 5.04, 43.29], [-4.9, 7.02, 43.28], [-5.88, 4.83, 42.18], [-3.91, 9.2, 42.18], [-1.39, 8.01, 42.19], [-3.32, 6.65, 41.23], [-3.67, 3.42, 41.23], [-7.71, 5.04, 39.81], [-6.3, 3.05, 39.81], [-5.1, 5.39, 39.85], [-4.7, 8.65, 39.85], [-3.63, 3.46, 38.49], [-3.37, 6.61, 38.49], [-1.39, 8.01, 37.56], [-3.93, 9.2, 37.46], [-5.88, 4.84, 37.46], [-4.9, 7.02, 36.45], [-3.5, 5.04, 36.45], [-4.47, 2.86, 35.45], [-2.52, 7.22, 35.45], [-6.99, 4.02, 35.37], [-4.76, 8.6, 34.41], [-5.04, 5.43, 34.41], [-6.3, 3.07, 33.07], [-7.7, 5.03, 33.13], [-3.68, 3.4, 33.07], [-3.29, 6.66, 33.08], [-5.06, 5.41, 31.73], [-4.66, 8.58, 31.69], [-7.04, 4.16, 30.63], [-2.41, 7.29, 30.85], [-4.45, 2.84, 30.79], [-6.3, 9.01, 43.29], [-7.71, 10.99, 43.28], [-8.69, 8.8, 42.18], [-10.93, 7.22, 42.18], [-8.41, 6.03, 42.19], [-6.13, 10.62, 41.23], [-6.48, 7.39, 41.23], [2.12, 3.05, 39.81], [-9.11, 7.02, 39.81], [-7.91, 9.36, 39.85], [-11.71, 6.66, 39.85], [-6.43, 7.42, 38.49], [-6.17, 10.58, 38.49], [-8.41, 6.03, 37.56], [-10.94, 7.21, 37.46], [-8.68, 8.81, 37.46], [-7.71, 10.99, 36.45], [-6.3, 9.01, 36.45], [-7.28, 6.83, 35.46], [-9.54, 5.23, 35.46], [-9.83, 8.04, 35.37], [-11.78, 6.62, 34.42], [-7.85, 9.41, 34.41], [-9.12, 7.02, 33.13], [2.11, 3.03, 33.06], [-6.5, 7.39, 33.08], [-6.11, 10.61, 33.08], [-7.94, 9.42, 31.69], [-11.75, 6.65, 31.73], [-9.78, 7.89, 30.62], [-9.49, 5.25, 30.87], [-7.32, 6.81, 30.86]], "relaxed_positions_A": [[-8.42, 8.93, 7.11], [-6.32, 5.95, 7.29], [-8.42, 5.95, 10.17], [-6.32, 8.93, 10.07], [-8.42, 8.93, 13.09], [-6.31, 5.95, 13.09], [-8.42, 5.95, 16.06], [-6.31, 8.93, 16.06], [-8.42, 8.93, 19.04], [-6.31, 5.95, 19.04], [-8.42, 5.95, 22.02], [-6.31, 8.93, 22.02], [-8.44, 9.0, 25.02], [-6.22, 5.99, 24.84], [-8.41, 5.98, 27.5], [-6.3, 9.0, 29.48], [-4.21, 8.93, 7.11], [-2.11, 5.95, 7.29], [-4.21, 5.95, 10.17], [-2.11, 8.93, 10.07], [-4.21, 8.93, 13.09], [-2.1, 5.95, 13.09], [-4.21, 5.95, 16.06], [-6.31, 2.98, 16.06], [-4.21, 8.93, 19.04], [-2.1, 5.95, 19.04], [-4.21, 5.95, 22.02], [-6.31, 2.98, 22.02], [-4.18, 8.94, 25.0], [-2.23, 5.94, 24.87], [-4.3, 5.9, 27.99], [-2.01, 8.78, 28.61], [0.0, 2.98, 7.11], [-10.53, 5.95, 7.29], [-0.0, 0.0, 10.17], [2.1, 2.98, 10.07], [0.0, 2.98, 13.09], [-10.52, 5.95, 13.09], [0.0, 0.0, 16.06], [2.1, 2.98, 16.06], [0.0, 2.98, 19.04], [-10.52, 5.95, 19.04], [0.0, 0.0, 22.02], [2.1, 2.98, 22.02], [0.03, 3.05, 25.02], [-10.62, 6.0, 24.84], [-12.52, 6.14, 27.99], [2.04, 3.25, 28.61], [-4.21, 2.98, 7.11], [2.1, 5.95, 7.29], [-0.0, 5.95, 10.17], [-2.11, 2.98, 10.07], [-4.21, 2.98, 13.09], [2.1, 5.95, 13.09], [0.0, 5.95, 16.06], [-2.1, 2.98, 16.06], [-4.21, 2.98, 19.04], [2.1, 5.95, 19.04], [0.0, 5.95, 22.02], [-2.1, 2.98, 22.02], [-4.24, 2.98, 25.03], [2.23, 6.04, 24.87], [-0.01, 5.99, 27.54], [-2.09, 3.05, 29.41], [-0.68, 1.06, 43.36], [-2.09, 3.05, 43.36], [1.14, 6.82, 42.25], [-1.1, 5.23, 42.25], [1.42, 4.04, 42.26], [-0.51, 2.67, 41.3], [3.35, 5.4, 41.31], [-0.69, 7.02, 39.88], [0.71, 5.03, 39.88], [-2.29, 1.42, 39.92], [-1.89, 4.68, 39.92], [3.39, 5.44, 38.56], [-0.56, 2.64, 38.56], [1.42, 4.04, 37.63], [-1.12, 5.23, 37.53], [1.14, 6.82, 37.53], [-2.09, 3.05, 36.52], [-0.69, 1.06, 36.52], [2.54, 4.84, 35.5], [0.29, 3.24, 35.51], [0.01, 6.02, 35.44], [-1.96, 4.63, 34.46], [-2.22, 1.46, 34.46], [0.71, 5.04, 33.16], [-0.69, 7.01, 33.16], [3.33, 5.39, 33.14], [-0.5, 2.72, 33.13], [-2.18, 1.4, 31.73], [-2.01, 4.69, 31.73], [0.01, 6.03, 30.8], [0.27, 3.21, 30.82], [2.39, 4.73, 30.95], [-3.49, 5.03, 43.36], [-4.9, 7.02, 43.36], [-5.88, 4.83, 42.25], [-3.91, 9.2, 42.25], [-1.39, 8.01, 42.26], [-3.32, 6.64, 41.3], [-3.67, 3.42, 41.31], [-7.7, 5.03, 39.88], [-6.3, 3.05, 39.88], [-5.1, 5.38, 39.92], [-4.69, 8.64, 39.92], [-3.62, 3.45, 38.56], [-3.37, 6.61, 38.56], [-1.39, 8.01, 37.63], [-3.92, 9.2, 37.53], [-5.88, 4.84, 37.53], [-4.9, 7.02, 36.52], [-3.5, 5.03, 36.52], [-4.47, 2.86, 35.51], [-2.51, 7.21, 35.5], [-6.99, 4.03, 35.43], [-4.77, 8.61, 34.45], [-5.03, 5.43, 34.47], [-6.31, 3.05, 33.12], [-7.7, 5.03, 33.17], [-3.69, 3.37, 33.13], [-3.3, 6.66, 33.14], [-5.02, 5.4, 31.77], [-4.72, 8.59, 31.75], [-7.03, 4.15, 30.69], [-2.37, 7.32, 30.95], [-4.45, 2.88, 30.82], [-6.3, 9.0, 43.36], [-7.7, 10.99, 43.36], [-8.68, 8.8, 42.25], [-10.92, 7.22, 42.25], [-8.4, 6.03, 42.26], [-6.13, 10.61, 41.3], [-6.47, 7.39, 41.31], [2.12, 3.05, 39.88], [-9.11, 7.02, 39.88], [-7.91, 9.35, 39.92], [-11.71, 6.66, 39.92], [-6.43, 7.42, 38.56], [-6.17, 10.58, 38.56], [-8.41, 6.03, 37.63], [-10.94, 7.21, 37.53], [-8.68, 8.81, 37.53], [-7.7, 10.99, 36.52], [-6.3, 9.0, 36.52], [-7.28, 6.83, 35.51], [-9.53, 5.22, 35.52], [-9.82, 8.02, 35.43], [-11.78, 6.62, 34.47], [-7.84, 9.4, 34.45], [-9.12, 7.02, 33.17], [2.13, 3.05, 33.12], [-6.5, 7.37, 33.14], [-6.1, 10.63, 33.14], [-7.88, 9.42, 31.75], [-11.8, 6.64, 31.78], [-9.78, 7.9, 30.69], [-9.48, 5.24, 30.92], [-7.33, 6.81, 30.92]], "largest_force_eV_per_A": 0.058}, "notes_on_the_results": {"warnings": ["The Fermi level has reached r²SCAN's own conduction band, whose carriers hold it back, so the barriers are less sure. The edges are read just behind the relaxed atoms.", "A negative barrier's size isn't reliable, since the edges were corrected after the charge had settled, and the k-mesh misses the band's extremum. It means that there is little or no barrier, and that the other is about the gap.", "The joined cell has rearranged, moving an atom of Au in CsAu by 1.5 Å, and another search could end elsewhere."]}, "run_times": ["structure search with the learned potential PET-MAD and D3 (160 atoms): 330 s on 16 vCPUs (Intel Xeon).", "r²SCAN+rVV10 potentials and edges of a bulk crystal in our DFT code (2 atoms): 4 s on 16 vCPUs (AMD EPYC).", "HSE06 band edges of a bulk crystal in our DFT code (2 atoms): 5 s on 16 vCPUs (AMD EPYC).", "r²SCAN+rVV10 relaxation of a slab in our DFT code, 7 runs (64 to 160 atoms): 30 to 796 s each on 16 vCPUs (AMD EPYC).", "r²SCAN+rVV10 single point of a slab in our DFT code, 3 runs (160 atoms): 234 to 259 s each on 60 vCPUs (AMD EPYC, Intel Xeon).", "r²SCAN+rVV10 single point of a slab in our DFT code, 4 runs (64 to 96 atoms): 39 to 87 s each on 16 vCPUs (AMD EPYC)."]}